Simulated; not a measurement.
{"series": "Pairs of N on a site of O with a defect on a site of Ge in quartz-type GeO2, at the charge 0", "what_changes": "the partner", "about": "These values are gathered from the members' own records, and the series may have further members that aren't given here. A pair of members is compared in the methods that have both. The methods disagree on it if two put it in opposite orders, each by more than any stated margin, and it's otherwise too close to tell if one is within that margin. Signs are counted likewise. A percentage is null where the mean size is within the margin. Agreement between methods doesn't show that they're right.", "quantities": [{"quantity": "the relaxation volume, in Å³", "methods_and_checks": ["Plane-wave PAW DFT, from supercells' stresses, with each method on its own lattice. Against measurements, and as a share of their mean size, HSE06 missed the volumes of 12 dopants in Si, Ge, GaAs and diamond by 20% on average, the pressure shifts of 16 levels in Si, Ge, GaAs and InP by 19%, and the traceless dipoles of 6 defects in Si and diamond by 26%, with every clear sign right. Most of those levels' shifts are largely the band's own. No other host was checked, and so no oxide or nitride."], "members": [{"member": "Al on a site of Ge", "HSE06": 10.2, "DD-r²SCAN": 9.4, "r²SCAN": 8.2}, {"member": "Hf on a site of Ge", "note": "In the search this pair lay above its separated parts at every Fermi level, so it isn't bound, and would last only while they can't move.", "HSE06": 21.0, "DD-r²SCAN": 19.2, "r²SCAN": 17.3}, {"member": "P on a site of Ge", "HSE06": -9.3, "DD-r²SCAN": -8.2, "r²SCAN": -7.3}, {"member": "Y on a site of Ge", "HSE06": 24.7, "DD-r²SCAN": 22.4, "r²SCAN": 19.9}], "agreement": {"margin": 0.7, "all methods": {"on_each_member's_sign": {"agree": 4, "disagree": 0}, "on_each_pair's_order": {"agree": 6, "disagree": 0}}, "DD-r²SCAN against HSE06": {"on_each_member's_sign": {"agree": 4, "disagree": 0}, "on_each_pair's_order": {"agree": 6, "disagree": 0}, "mean_difference": -0.95, "mean_absolute_difference_as_percent_of_the_mean_size": 9.2, "mean_absolute_difference_in_changes_between_members_as_percent_of_their_mean_size": 9.9}, "r²SCAN against HSE06": {"on_each_member's_sign": {"agree": 4, "disagree": 0}, "on_each_pair's_order": {"agree": 6, "disagree": 0}, "mean_difference": -2.12, "mean_absolute_difference_as_percent_of_the_mean_size": 19.2, "mean_absolute_difference_in_changes_between_members_as_percent_of_their_mean_size": 19.6}}}]}